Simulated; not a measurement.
{"property": "ideal shear strength", "host": "TiAl", "host_structure": "L1₀", "load": "shear on (1 1 0) along [1 -1 0]", "series": ["Ideal strengths of L1₀ TiAl", "The ideal strength of L1₀ crystals in shear on (1 1 0) along [1 -1 0]"], "definition": "The crystal's (1 1 0) planes, whose normal is z, are sheared evenly towards [1 -1 0], which is x, with its atoms and the other five stresses relaxed. The ideal strength is the first peak of the true stress against the engineering strain, along a path that keeps the cell's periodicity and the symmetry that the load leaves. It is an upper bound for a crystal with no defects, and real ones usually fail far below it.", "method": "r²SCAN, PBEsol and RPBE each relaxed the crystal and followed its own path, in VASP 6.6.1 (a patched build), in a cell of 2 atoms with 4,500 k-points and Methfessel–Paxton smearing of 0.2 eV. All values are from plane waves to 600 eV and the PAW datasets Ti_sv_GW and Al. Stresses were corrected for the basis's Pulay stress. An optimiser of ours relaxed whatever the load's symmetry leaves free, until what was left should change the stress by about 1% or 0.02 GPa, though a point, even the peak, can be some 6% high where the crystal is about to give way. The highest point was then nudged, within that symmetry, and relaxed again more tightly. A fall of under 2% or 0.12 GPa isn't counted as a peak. The peak is the highest calculated point, so its strain can be off by half a step, and its stress can be about 2% low. The runs had no spin. r²SCAN's path was tested near its highest stress, and further back if it was unstable there. The test took the phonons by finite displacements (Phonopy), at the 16 wavevectors of a supercell of 32 atoms with 128 k-points, and long waves in every direction from the elastic constants under that stress. It misses instabilities at other wavevectors, and any that has healed by that strain. Wavevectors are in the conventional cell's reciprocal vectors. There is no spin–orbit coupling, zero-point motion or temperature.", "known_errors": "On the cases calculated so far, the main method missed its check against published measurements, most of them taken from abstracts or at second hand: a crystal's lowest limit in shear differed from the stress at an indenter's first pop-in by 38% (1.9 GPa) at the median of 22 crystals, and was the higher in 12, and the order was right in 83% of the pairs whose measurements differ by over 30%. In a sample of cases, a finer k-mesh with less smearing moved most peaks by under 1%, but several metals' by up to 7%. Where a curve pauses, the mesh can also decide whether that pause counts as the first peak, and so change the value severalfold. Single points in a second code, our DFT code, on the same structures gave most peak stresses within 2%, and all over 1 GPa within 6%. A metal's first slope is less certain than its peak. ", "doubts": ["Some of these results are doubtful; see the notes after them."], "peak_stress_GPa": {"r2SCAN": 7.78, "PBEsol": 7.09, "RPBE": 6.7}, "agreement": "The methods span 1.08 GPa, or 15% of their mean size.", "strain_at_the_peak_percent": {"r2SCAN": 22.5, "PBEsol": 22.4, "RPBE": 22.1}, "how_the_path_ends": {"r2SCAN, PBEsol and RPBE": "The stress passes through a smooth peak."}, "earlier_instability": "In r²SCAN no tested phonon or long wave is clearly unstable at a strain of 21.0%, where the stress is 99% of its highest.", "peak_stress_over_modulus_under_this_load_r2SCAN": 0.156, "unstrained_crystal": {"space_group": "P4/mmm (123)", "conventional_cell_to_which_the_indices_refer": {"r2SCAN": {"a_ang": 3.975, "c_ang": 4.062}, "PBEsol": {"a_ang": 3.955, "c_ang": 4.04}, "RPBE": {"a_ang": 4.024, "c_ang": 4.104}}, "modulus_under_this_load_from_the_elastic_constants_r2SCAN_GPa": 50, "the_same_from_a_parabola_through_the_path's_first_three_points_r2SCAN_GPa": 52, "structure_r2SCAN": {"cell_ang": [[2.811, 0.0, 0.0], [0.0, 0.0, 2.811], [0.0, -4.062, 0.0]], "atoms_ang": ["Ti 0.000 0.000 0.000", "Al 1.405 -2.031 1.405"]}}, "path_r2SCAN": {"columns": ["strain_percent", "stress_GPa", "energy_meV_per_atom", "volume_change_percent", "strain_along_z_percent", "the_Ti–Al_bond_that_stretches_most_ang"], "rows": ["0.0 | 0.0 | 0.0 | 0.0 | 0.0 | 2.842", "1.4 | 0.7 | 0.5 | 0.0 | 0.0 | 2.852", "3.5 | 1.65 | 3.0 | 0.0 | -0.1 | 2.868", "7.0 | 3.04 | 11.2 | 0.0 | -0.4 | 2.898", "10.5 | 4.49 | 24.6 | 0.0 | -0.8 | 2.929", "14.0 | 5.89 | 43.4 | 0.1 | -1.2 | 2.963", "17.5 | 6.99 | 67.0 | 0.2 | -1.7 | 2.999", "21.0 | 7.68 | 94.2 | 0.3 | -2.4 | 3.037", "22.5 | 7.78 | 106.9 | 0.3 | -2.7 | 3.054", "24.5 | 7.64 | 123.1 | 0.4 | -3.3 | 3.078", "28.0 | 5.55 | 148.7 | 0.5 | -5.1 | 3.128"]}, "tests_of_stability_r2SCAN": {"columns": ["strain_percent", "lowest_phonon", "stiffness_of_the_softest_long_wave_GPa"], "rows": ["21.0 | 1.62 THz at q = (0, 0.5, 0.5) | 15.6"]}, "path_PBEsol_strain_percent_and_stress_GPa": "0.0 0.0; 1.4 0.55; 3.5 1.3; 7.0 2.6; 10.5 3.98; 14.0 5.31; 17.5 6.36; 21.0 7.02; 22.4 7.09; 24.5 6.94; 28.0 5.3", "path_RPBE_strain_percent_and_stress_GPa": "0.0 0.0; 1.4 0.58; 3.5 1.38; 7.0 2.59; 10.5 3.87; 14.0 5.09; 17.5 6.05; 21.0 6.64; 22.1 6.7; 24.5 6.52; 28.0 4.86", "at_the_highest_stress_r2SCAN": {"space_group": "P2/m (10)", "stresses_xx_yy_zz_yz_xz_xy_GPa_tension_positive": [0.0, 0.0, 0.0, 0.0, 7.78, 0.0], "bonds_in_the_cell_with_their_lengths_unstrained_and_here_ang": ["4 Ti–Al: 2.84 to 3.05", "1 Ti–Ti: 2.81 to 2.81", "1 Al–Al: 2.81 to 2.81", "1 Ti–Ti: 2.81 to 2.74", "1 Al–Al: 2.81 to 2.74", "4 Ti–Al: 2.84 to 2.76"], "structure": {"cell_ang": [[2.743, 0.0, 0.0], [0.634, 0.0, 2.734], [0.0, -4.295, 0.0]], "atoms_ang": ["Ti 0.000 0.000 0.000", "Al 1.688 -2.147 1.367"]}}, "notes_on_the_results": {"doubts": ["At the highest stress, r²SCAN has a state with moments of up to 0.6 μB that is 10.0 meV an atom lower. On the same structure its stress is about 6.37 GPa, against 7.78 without spin."]}, "run_times": ["r²SCAN relaxation of the crystal, in VASP (2 atoms): 382 s on 16 vCPUs (AMD EPYC).", "r²SCAN relaxations along the path, in VASP (2 atoms): 1,274 s on 16 vCPUs (AMD EPYC).", "r²SCAN single point at the peak, and a trial of moments, in VASP (2 atoms): 240 s on 16 vCPUs (AMD EPYC).", "r²SCAN phonons and stiffness of the unstrained crystal, in VASP (32 atoms): 2,165 s on 32 vCPUs (AMD EPYC).", "r²SCAN phonons and stiffness of the strained crystal, in VASP (32 atoms): 4,554 s on 32 vCPUs (AMD EPYC).", "PBEsol relaxation of the crystal, in VASP (2 atoms): 45 s on 16 vCPUs (AMD EPYC).", "PBEsol relaxations along the path, in VASP (2 atoms): 500 s on 16 vCPUs (Intel Xeon).", "RPBE relaxation of the crystal, in VASP (2 atoms): 51 s on 16 vCPUs (AMD EPYC).", "RPBE relaxations along the path, in VASP (2 atoms): 576 s on 16 vCPUs (Intel Xeon)."]}